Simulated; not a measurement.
{"formula": "V14MoRh", "space_group": "P4/mmm", "property": "Bader charges", "method": {"name": "r²SCAN, with Bader's analysis of the density", "program": "our DFT code", "known_error": "In our tests on over 100 crystals, our DFT code's and VASP's mean charges of an element differed by 0.01 e in the median, and by about 0.3 e at most, in perchlorates, where our DFT code's match a calculation with all the electrons."}, "notes": ["Sites are numbered by element in the order of the structure's list, and are given only where an element's atoms differ by 0.05 e or more.", "A Bader charge is not an oxidation state: in a salt it's usually smaller, and in an alloy it also counts how the atoms share the space.", "Our own script averages the atoms' charges, and gives any maximum of the density on a bond between two like atoms of a non-metal or metalloid to those atoms.", "Electrons between the atoms, as in an electride, count as an atom's unless the density has a maximum there.", "The remaining notes are on the crystal's structure and ground state.", "r²SCAN can give a metal moments that are too large, or that the real one lacks, and can choose the wrong order."], "caution": "The crystal's structure or ground state is in some doubt; see the notes after the results.", "values": {"mean_charges_e": {"V": 0.21, "Mo": -1.11, "Rh": -1.83}, "charges_of_unlike_sites_e": {"V1": 0.08, "V2": 0.14, "V3": 0.26, "V4": 0.04, "V5": 0.26}, "mean_basin_volumes_Å3": {"V": 12.5, "Mo": 18.9, "Rh": 20.1}}, "structure": {"cell": {"a": 5.974, "c": 5.992}, "sites": [["V", "1a", 0, 0, 0], ["V", "1c", 0.5, 0.5, 0], ["V", "2e", 0, 0.5, 0.5], ["V", "2f", 0, 0.5, 0], ["V", "8r", 0.2495, 0.2495, 0.2471], ["Mo", "1b", 0, 0, 0.5], ["Rh", "1d", 0.5, 0.5, 0.5]], "relaxed_in": "r²SCAN", "starting_structure": "a guess, made by putting other elements into another crystal's structure, and relaxing or resizing it with learned potentials"}, "ground_state": {"method": "r²SCAN", "program": "our DFT code", "energy_above_hull_meV_per_atom": 10, "magnetic_order": "ferromagnetic", "kind_of_order_is_decided_in_this_method": false}, "notes_on_the_results": {"notes": ["The remaining notes are on the crystal's structure and ground state.", "The magnetic order is undecided, since the lowest states are too close to rank with confidence."]}, "run_times": {"this_property": ["Our DFT code, r²SCAN single point with Bader charges (16 atoms, 1,024 k-points, spin-polarised): 2.5 min on 16 vCPUs (AMD EPYC)."]}}